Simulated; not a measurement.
{"property": "nucleation of a metal on a surface: a small cluster, flat against heaped", "metal": "Ir", "atoms": 4, "substrate": "monolayer MoS₂", "series": ["Ir clusters on monolayer MoS₂, by the number of atoms", "Clusters of 4 atoms on monolayer MoS₂, by the metal", "Clusters of 4 Ir atoms, by the substrate"], "slab": "It's one free-standing layer. Its cell has 48 atoms.", "method": "Plane-wave PAW DFT, with a dipole correction, a 2×2 k-mesh and 0.03 eV of Gaussian smearing, from which the energies are extrapolated to none. r²SCAN+rVV10 (cutoff 570 eV) chose the structures. PBEsol (420 eV) and rev-vdW-DF2 (420 eV) relaxed those again wherever they give a value, with no wider search. Each of these has its own lattice constant. HSE06+D3(BJ) (420 eV) gives single points on r²SCAN+rVV10's structures. In the DFT code each final energy had a search for lower electronic states with collinear spins, which doesn't try every magnetic order. There is no spin–orbit, zero-point or thermal term, and no vibrations were calculated. The free atom is in each method's lowest state, which needn't be the real atom's.", "search": "The learned potentials PET-MAD-S v1.6.0 and PET-OMat-S v1.0.0 (with D3) and a third one relaxed 450 random, grown and altered starts, and any that split or came within 4.3 Å of its periodic image was dropped. r²SCAN+rVV10 at 450 eV on a 1×1 k-mesh shifted off Γ began to relax 22 of their low structures, and went on with 5, of which 3 had the full settings. A potential also chose some of the relaxations' steps, but every structure here ends on DFT's own forces (at most 0.06 eV/Å, or 0.08 in the other relaxed methods).", "definitions": "A cluster is heaped if an atom sits on top of others, or stands over 1.2 Å above one and clearly further from the slab, so an upright one counts. Any other is called flat, and can be tilted, puckered or even three-dimensional. Either may be a saddle. One under which a bond of the slab has parted counts apart, as reacted. Reactions, alloying and defects weren't searched for. But for their difference, the energies are of the lower of flat and heaped, and a positive binding is a gain.", "known_errors": "This method missed our own marks against measurements. In r²SCAN+rVV10, dimers' binding on metals had a median error of 47% (0.09 eV; always guessing the measured median gives 34%), too strong in 6 of 14, with the right sign in 10 of 11 changes over 0.1 eV. Lone atoms' binding, nearly all on metals, had a median error of 26% (0.53 eV; always guessing the measured median gives 15%), too strong in 21 of 26, with the right sign in 48 of 62 changes over 0.1 eV. Whether the flat cluster of six is the lower gave the observed wetting in 50 of 59 pairs, and wrongly said 'wets' in 9 and 'does not wet' in 0, while guessing that metals alone are wetted gets 50. No nitride, silica or passivated face was among these. A search of twice the effort from another seed, on 25 random pairs of this sort, ended over 0.1 eV lower for 8 of 129 structures and as much higher for 1 (by at most 1.2 eV, or 11% of that one's binding against free atoms). It found 6 forms that the first hadn't, and missed 3. With a denser mesh (and a metal one layer thicker) or a wider sheet, the binding per atom of 12 clusters of four against free atoms moved by at most 0.09 eV (2%). Heaped less flat moved by at most 0.11 eV (10% of its mean size), but for one case whose new search missed the lowest heap, by 2.0 eV.", "doubts": ["Some of these results are doubtful; see the notes after them."], "energies_eV": {"heaped less flat, for the whole cluster (positive if flat is lower)": {"r²SCAN+rVV10": -0.87, "PBEsol": -0.83, "rev-vdW-DF2": -0.65, "HSE06+D3(BJ)": -0.91}, "binding per atom, against lone adatoms": {"r²SCAN+rVV10": 1.31, "PBEsol": 1.28, "rev-vdW-DF2": 1.27, "HSE06+D3(BJ)": 1.2}, "binding of the last atom, against a lone adatom": {"r²SCAN+rVV10": 2.25, "PBEsol": 2.18, "rev-vdW-DF2": 2.12}, "energy per atom over the bulk metal": {"r²SCAN+rVV10": 3.07, "PBEsol": 3.01, "rev-vdW-DF2": 2.99}, "binding per atom, against free atoms": {"r²SCAN+rVV10": 4.5, "PBEsol": 5.36, "rev-vdW-DF2": 4.72, "HSE06+D3(BJ)": 4.28}, "binding against two clusters, of 2 and 2 atoms": {"r²SCAN+rVV10": 2.83, "PBEsol": 2.4, "rev-vdW-DF2": 2.55, "HSE06+D3(BJ)": 2.52}}, "agreement_on_the_sign": {"heaped less flat, for the whole cluster (positive if flat is lower)": "all 4 methods agree", "binding per atom, against lone adatoms": "all 4 methods agree"}, "structures_in_r²SCAN+rVV10": {"surface_cell_ang": [[12.69, 0.0], [6.34, 10.99]], "flat": {"shape": "planar", "raised_atoms": 0, "distances_between_neighbours_ang": [2.34, 2.53, 2.53, 2.87], "each_atom's_nearest_in_the_slab_ang": ["S 2.20", "S 2.15, S 2.27, S 2.41", "S 2.20", "S 2.15, S 2.27, S 2.41"], "heights_over_the_clean_slab's_highest_atom_but_H_ang": [1.98, 1.18, 1.98, 1.18], "largest_move_of_a_slab_atom_but_H_ang": 0.29, "bader_charge_e": 0.36, "atoms'_Hirshfeld_moments_muB": [0.0, 0.0, 0.0, 0.0], "moment_of_the_cell_muB": 0.0, "highest_filled_and_lowest_empty_level_on_the_mesh_from_the_vacuum_eV": [-5.04, -4.5], "binding_within_the_cluster_lifted_off_and_frozen_eV": 11.57, "binding_of_that_frozen_cluster_to_the_slab_eV": 5.57, "distance_to_its_periodic_image_ang": 9.4, "atoms_from_its_middle_ang": ["Ir -1.17 1.19 0.40", "Ir -1.44 -1.19 -0.40", "Ir 1.17 1.19 0.40", "Ir 1.44 -1.19 -0.40"], "nearest_slab_atoms_ang": ["S 0.00 -0.57 -1.87", "S 1.59 2.12 -1.55", "S -1.59 2.12 -1.55", "S -3.29 -0.55 -1.55", "S 3.29 -0.55 -1.55", "S -1.59 -3.35 -1.47", "S 1.59 -3.35 -1.47", "Mo 1.65 -1.53 -3.21", "Mo -1.65 -1.53 -3.21"]}, "heaped": {"shape": "three-dimensional", "raised_atoms": 1, "distances_between_neighbours_ang": [2.52, 2.53, 2.54, 2.78, 2.79, 2.86], "each_atom's_nearest_in_the_slab_ang": ["S 3.45", "S 2.21, S 2.33, S 2.33", "S 2.21, S 2.31, S 2.32", "S 2.21, S 2.31, S 2.32"], "heights_over_the_clean_slab's_highest_atom_but_H_ang": [3.17, 1.24, 1.22, 1.22], "largest_move_of_a_slab_atom_but_H_ang": 0.28, "bader_charge_e": 0.37, "atoms'_Hirshfeld_moments_muB": [1.5, 0.5, 0.4, 0.4], "moment_of_the_cell_muB": 4.0, "highest_filled_and_lowest_empty_level_on_the_mesh_from_the_vacuum_eV": [-4.67, -4.39], "binding_within_the_cluster_lifted_off_and_frozen_eV": 11.17, "binding_of_that_frozen_cluster_to_the_slab_eV": 6.85, "distance_to_its_periodic_image_ang": 9.8, "atoms_from_its_middle_ang": ["Ir 0.02 0.01 1.46", "Ir -1.39 -0.81 -0.48", "Ir -0.03 1.64 -0.49", "Ir 1.40 -0.84 -0.49"], "nearest_slab_atoms_ang": ["S 0.01 0.01 -1.99", "S -1.66 2.81 -1.63", "S 1.60 -2.83 -1.64", "S 1.62 2.80 -1.62", "S 3.23 0.00 -1.63", "S -1.61 -2.80 -1.66", "S -3.23 0.01 -1.66", "Mo -0.02 1.91 -3.31", "Mo 1.64 -0.97 -3.31", "Mo -1.65 -0.96 -3.33"]}}, "states_in_HSE06+D3(BJ)": {"flat": {"moment_of_the_cell_muB": 0.0, "highest_filled_and_lowest_empty_level_on_the_mesh_from_the_vacuum_eV": [-5.13, -4.22]}, "heaped": {"moment_of_the_cell_muB": 4.0, "highest_filled_and_lowest_empty_level_on_the_mesh_from_the_vacuum_eV": [-4.8, -4.09]}, "clean slab": {"band_edges_from_the_vacuum_on_a_3x3_mesh_through_Gamma_eV": [-6.38, -4.23]}, "D3's_part_of_heaped_less_flat_which_can_jump_with_coordination_eV": 0.09}, "lone_adatom": {"binding_against_the_free_atom_eV": {"r²SCAN+rVV10": 3.19, "PBEsol": 4.08, "rev-vdW-DF2": 3.45, "HSE06+D3(BJ)": 3.08}, "in_r²SCAN+rVV10": {"each_atom's_nearest_in_the_slab_ang": ["S 2.21, S 2.23, S 2.23"], "heights_over_the_clean_slab's_highest_atom_but_H_ang": [1.14], "largest_move_of_a_slab_atom_but_H_ang": 0.18, "bader_charge_e": 0.2, "atoms'_Hirshfeld_moments_muB": [0.6], "moment_of_the_cell_muB": 1.0, "highest_filled_and_lowest_empty_level_on_the_mesh_from_the_vacuum_eV": [-5.35, -5.04]}}, "free_atom's_unpaired_electrons": {"r²SCAN+rVV10": 3.0, "PBEsol": 3.0, "rev-vdW-DF2": 3.0, "HSE06+D3(BJ)": 3.0}, "bulk_metal_cohesive_energy_eV": {"r²SCAN+rVV10": 7.58, "PBEsol": 8.38, "rev-vdW-DF2": 7.71}, "clean_slab_in_r²SCAN+rVV10": {"band_edges_from_the_vacuum_on_a_3x3_mesh_through_Gamma_eV": [-6.16, -4.39]}, "other_runs": "Those of the lone adatom, the clean slab and the other references are in this pair's record of two atoms, and each smaller cluster's in its own.", "notes_on_the_results": {"doubts": ["With 2 and 3 Ir a reacted structure lies lower in r²SCAN+rVV10, so the intact ones that the energies use are only metastable."]}, "run_times": ["relaxations with a learned potential, and not DFT, 5 runs (52 atoms): 1 to 13 s each on one shared H100.", "search for a cluster's structures on the learned potential PET-MAD-S v1.6.0 (52 atoms): 249 s on 8 vCPUs (AMD EPYC).", "search for a cluster's structures on the learned potential PET-OMat-S v1.0.0 (52 atoms): 183 s on 8 vCPUs (AMD EPYC).", "r²SCAN+rVV10 points of a first look at a cluster, in the DFT code, 11 runs (52 atoms): 105 to 476 s each on 8 vCPUs (AMD EPYC, Intel Xeon).", "r²SCAN+rVV10 points of a first look at a cluster (first steps chosen on PET-MAD-S v1.6.0, corrected to them), in the DFT code, 5 runs (52 atoms): 143 to 436 s each on 8 vCPUs (AMD EPYC, Intel Xeon).", "r²SCAN+rVV10 points of a first look at a cluster (first steps chosen on PET-OMat-S v1.0.0, corrected to them), in the DFT code, 6 runs (52 atoms): 121 to 235 s each on 8 vCPUs (AMD EPYC, Intel Xeon).", "r²SCAN+rVV10 points that relax a cluster (first steps chosen on PET-OMat-S v1.0.0, corrected to them), in the DFT code, 3 runs (52 atoms): 40 to 200 s each on 8 vCPUs (AMD EPYC, Intel Xeon).", "r²SCAN+rVV10 points that relax a cluster, in the DFT code, 2 runs (52 atoms): 48 to 96 s each on 8 vCPUs (AMD EPYC).", "r²SCAN+rVV10 points that relax a cluster, with the search for lower states (first steps chosen on PET-OMat-S v1.0.0, corrected to them), in the DFT code, 2 runs (52 atoms): 416 to 2,374 s each on 16 vCPUs (Intel Xeon).", "r²SCAN+rVV10 points that relax a cluster, with the search for lower states, in the DFT code (52 atoms): 944 s on 16 vCPUs (Intel Xeon).", "PBEsol points that relax a cluster, with the search for lower states (first steps chosen on PET-OMat-S v1.0.0, corrected to them), in the DFT code, 2 runs (52 atoms): 70 to 119 s each on 16 vCPUs (AMD EPYC).", "rev-vdW-DF2 points that relax a cluster, with the search for lower states (first steps chosen on PET-OMat-S v1.0.0, corrected to them), in the DFT code, 2 runs (52 atoms): 114 to 260 s each on 16 vCPUs (AMD EPYC, Intel Xeon).", "HSE06+D3(BJ) single point of a cluster on its slab, with the search for lower states, in the DFT code, 2 runs (52 atoms): 51 to 83 s each on one H200.", "r²SCAN+rVV10 single points of a cluster lifted off its slab, with the search for lower states, in the DFT code, 2 runs (4 atoms): 500 to 780 s each on 8 vCPUs (AMD EPYC, Intel Xeon)."]}